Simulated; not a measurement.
{"formula": "BaLa5S8", "space_group": "I-4", "property": "Bader charges", "method": {"name": "r²SCAN, with Bader's analysis of the density", "program": "our DFT code", "known_error": "In our tests on over 100 crystals, our DFT code's and VASP's mean charges of an element differed by 0.01 e in the median, and by about 0.3 e at most, in perchlorates, where our DFT code's match a calculation with all the electrons."}, "notes": ["A Bader charge is not an oxidation state: in a salt it's usually smaller, and in an alloy it also counts how the atoms share the space.", "Our own script averages the atoms' charges, and gives any maximum of the density on a bond between two like atoms of a non-metal or metalloid to those atoms.", "Electrons between the atoms, as in an electride, count as an atom's unless the density has a maximum there."], "values": {"mean_charges_e": {"Ba": 1.4, "La": 1.85, "S": -1.33}, "mean_basin_volumes_Å3": {"Ba": 23.9, "La": 21.1, "S": 27.3}}, "structure": {"cell": {"a": 8.878, "c": 8.812}, "sites": [["Ba", "2a", 0, 0, 0], ["La", "2c", 0, 0.5, 0.25], ["La", "8g", 0.1272, 0.2509, 0.6275], ["S", "8g", 0.0743, 0.1804, 0.3089], ["S", "8g", 0.0769, 0.3343, 0.9473]], "relaxed_in": "r²SCAN", "starting_structure": "a guess, made by putting other elements into another crystal's structure, and relaxing or resizing it with learned potentials"}, "ground_state": {"method": "r²SCAN", "program": "our DFT code", "energy_above_hull_meV_per_atom": 27, "magnetic_order": "none"}, "notes_on_the_results": {"notes": ["The remaining notes are on the crystal's structure and ground state.", "The ground state's Fermi level lies about 0.4 eV above a gap of about 2.4 eV, with 1 electron between them for every 14 atoms."]}, "run_times": {"this_property": ["Our DFT code, r²SCAN single point with Bader charges (14 atoms, 256 k-points): 21 s on 16 vCPUs (AMD EPYC)."]}}